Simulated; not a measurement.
{"formula": "KNaMnH9", "space_group": "Pnma", "property": "Bader charges", "method": {"name": "r²SCAN, with Bader's analysis of the density", "program": "our DFT code", "known_error": "In our tests on over 100 crystals, our DFT code's and VASP's mean charges of an element differed by 0.01 e in the median, and by about 0.3 e at most, in perchlorates, where our DFT code's match a calculation with all the electrons."}, "notes": ["Sites are numbered by element in the order of the structure's list, and are given only where an element's atoms differ by 0.05 e or more.", "A Bader charge is not an oxidation state: in a salt it's usually smaller, and in an alloy it also counts how the atoms share the space.", "Our own script averages the atoms' charges, and gives any maximum of the density on a bond between two like atoms of a non-metal or metalloid to those atoms.", "The remaining notes are on the crystal's structure and ground state.", "The gap in r²SCAN is typically 20 to 30% too narrow, by our tests."], "structure": {"cell": {"a": 8.806, "b": 5.235, "c": 9.65}, "sites": [["K", "4c", 0.0273, 0.25, 0.1749], ["Na", "4c", 0.1355, 0.25, 0.5741], ["Mn", "4c", 0.2726, 0.25, 0.8828], ["H", "4c", 0.1025, 0.25, 0.8612], ["H", "4c", 0.3318, 0.25, 0.0313], ["H", "4c", 0.3725, 0.25, 0.7556], ["H", "8d", 0.1015, 0.5471, 0.3956], ["H", "8d", 0.1932, 0.0414, 0.9686], ["H", "8d", 0.2269, 0.0422, 0.7789]], "relaxed_in": "r²SCAN", "starting_structure": "a guess, made by putting other elements into another crystal's structure, and relaxing or resizing it with learned potentials"}, "values": {"mean_charges_e": {"K": 0.84, "Na": 0.87, "Mn": 0.75, "H": -0.27}, "charges_of_unlike_sites_e": {"H1": -0.2, "H2": -0.24, "H3": -0.2, "H4": -0.32, "H5": -0.3, "H6": -0.28}, "mean_basin_volumes_Å3": {"K": 20.4, "Na": 9.2, "Mn": 8.5, "H": 8.1}}, "ground_state": {"method": "r²SCAN", "program": "our DFT code", "energy_above_hull_meV_per_atom": 0, "magnetic_order": "none"}, "run_times": {"this_property": ["Our DFT code, r²SCAN single point with Bader charges (48 atoms, 90 k-points): 32 s on 16 vCPUs (Intel Xeon)."]}}